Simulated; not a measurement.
{"series": "incorporation of an adatom, as the crystal changes (dopant: Te; its sublattice: anion sites; face: (110); cover: none)", "what_changes": "the crystal", "about": "These values are gathered from the members' own records, and the series may have further members that aren't given here. A pair of members is compared in the methods that have both. The methods disagree on it if two put it in opposite orders, each by more than any stated margin, and it's otherwise too close to tell if one is within that margin. Signs are counted likewise. A percentage is null where the mean size is within the margin. Agreement between methods doesn't show that they're right.", "quantities": [{"quantity": "the incorporation energy, in eV", "methods_and_checks": ["Plane-wave PAW DFT on slabs in the DFT code, with no zero-point terms. A learned potential proposed the structures, r²SCAN+rVV10 converged them, and any other method is a single point on those. This sort of energy hasn't been checked against measurements. RPBE has no dispersion term, so can put a state that dispersion binds, as it does a large adsorbed molecule, far too high. The methods' agreement is therefore also counted without it."], "members": [{"member": "GaAs", "r²SCAN+rVV10": 0.12, "HSE06-D3(BJ)": 0.11, "rev-vdW-DF2": 0.07, "RPBE": 0.08, "ωB97M-V": 0.21}, {"member": "GaSb", "r²SCAN+rVV10": -0.27, "HSE06-D3(BJ)": -0.27, "rev-vdW-DF2": -0.32, "RPBE": -0.36}, {"member": "InAs", "r²SCAN+rVV10": 0.11, "HSE06-D3(BJ)": 0.11, "rev-vdW-DF2": 0.09, "RPBE": 0.1, "ωB97M-V": 0.14}, {"member": "InP", "r²SCAN+rVV10": 0.15, "HSE06-D3(BJ)": 0.17, "rev-vdW-DF2": 0.12, "RPBE": 0.16, "ωB97M-V": 0.26}], "agreement": {"margin": 0.03, "all methods but RPBE": {"on_each_member's_sign": {"agree": 4, "disagree": 0}, "on_each_pair's_order": {"agree": 3, "disagree": 0, "too_close_to_tell": 3}}, "all methods": {"on_each_member's_sign": {"agree": 4, "disagree": 0}, "on_each_pair's_order": {"agree": 3, "disagree": 0, "too_close_to_tell": 3}}, "HSE06-D3(BJ) against r²SCAN+rVV10": {"on_each_member's_sign": {"agree": 4, "disagree": 0}, "on_each_pair's_order": {"agree": 4, "disagree": 0, "too_close_to_tell": 2}, "mean_difference": 0.0025, "mean_absolute_difference_as_percent_of_the_mean_size": 4.6, "mean_absolute_difference_in_changes_between_members_as_percent_of_their_mean_size": 7.1}, "rev-vdW-DF2 against r²SCAN+rVV10": {"on_each_member's_sign": {"agree": 4, "disagree": 0}, "on_each_pair's_order": {"agree": 3, "disagree": 0, "too_close_to_tell": 3}, "mean_difference": -0.0375, "mean_absolute_difference_as_percent_of_the_mean_size": 23.1, "mean_absolute_difference_in_changes_between_members_as_percent_of_their_mean_size": 8.7}, "ωB97M-V against r²SCAN+rVV10": {"on_each_member's_sign": {"agree": 3, "disagree": 0}, "on_each_pair's_order": {"agree": 1, "disagree": 0, "too_close_to_tell": 2}, "mean_difference": 0.0767, "mean_absolute_difference_as_percent_of_the_mean_size": 60.5, "mean_absolute_difference_in_changes_between_members_as_percent_of_their_mean_size": null}, "RPBE against r²SCAN+rVV10": {"on_each_member's_sign": {"agree": 4, "disagree": 0}, "on_each_pair's_order": {"agree": 4, "disagree": 0, "too_close_to_tell": 2}, "mean_difference": -0.0325, "mean_absolute_difference_as_percent_of_the_mean_size": 23.1, "mean_absolute_difference_in_changes_between_members_as_percent_of_their_mean_size": 26.0}}}]}